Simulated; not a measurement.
{"material": "Cmcm Al₂TiO₅(010) on R-3m SrZrN₂(10-14)", "family": "junctions of semiconductors and insulators", "design": {"substrate": "SrZrN2", "film": "Al2TiO5", "fit": 1}, "method": "One abrupt interface between two stoichiometric slabs in vacuum, at 0 K, with the film strained to the substrate. Indices are on the axes of each space group's standard setting. Each crystal was relaxed beforehand in r²SCAN+rVV10 in VASP. The learned potential PET-MAD ranked its faces and endings, and with D3 chose the arrangement, and but for magnetic metals and some other magnets set the film's thinning and inner displacements and each slab's far face, which DFT holds as they are. r²SCAN+rVV10 in our DFT code (PAW, 480 eV, dipole correction) relaxed up to 6 Å on each side of the interface, and the same atoms of each slab alone, for up to three pairs of endings. The values are those of the pair with the highest work of separation less the cost of its two cuts, which is the potential's less what the bare slabs gain in DFT. Band edges are those of the unstrained bulk crystals in HSE06, plus any spin–orbit shift from r²SCAN in VASP, lined up by the atoms' potentials in each slab's middle, and followed to the interface along any field there.", "check_against_measurements": {"summary": "The valence offsets were compared with published measurements on 103 pairs, whatever face was measured, and the conduction offsets on 40, many of them derived from measured gaps. They were 0.91 and 0.93 eV off (root mean square). Half of the valence offsets were within 0.38 eV, but 19 missed by over 1 eV, and the worst by 3.9 eV. Sorted afterwards, those with a face that is said to be made neutral by a partly filled plane, or with a warning of a field, did no better than predicting no change, and those with a gap of over 6 eV were about 1.2 eV off. The work and the dipole are unchecked. About a fifth of the library was added after this comparison: most of its magnets, ordered alloys and semimetals, every crystal of over 24 atoms, and those with Pr, Nd or a noble gas.", "properties": {"valence offset": {"bar": "missed, with a mean error in a change of 0.92 eV, against a bar of 0.35 and 1.76 for predicting no change", "least_change_taken_as_resolved": "0.95 eV"}, "conduction offset": {"bar": "missed, with a mean error in a change of 0.70 eV, against a bar of 0.35 and 1.42 for predicting no change", "least_change_taken_as_resolved": "0.95 eV"}}}, "known_limit": "Our DFT code often warns that a k-mesh, which is shifted off Γ, lacks the crystal's symmetry. For 107 bulk crystals with that warning, the HSE06 gaps were within 0.1 eV of VASP's. Its effect on the slabs is untested.", "warnings": ["Nothing tests how far the two crystals would react in time, or whether this interface could be grown. Other faces, endings or oxygen contents can give very different values."], "substrate": {"formula": "SrZrN2", "space_group": "R-3m", "lattice_lengths_A": [3.37, 3.37, 17.731], "face": "(10-14)", "cells_in_the_ending": 1, "outer_planes_before_relaxing": "SrZrN, N at 0.3 Å, SrZrN at 2.5 Å, N at 2.8 Å", "on_the_relaxed_bare_face": "each element's outermost atom lies at a depth of 0.0 Å for Sr, 0.2 Å for N and 0.4 Å for Zr", "hse06_gap_eV": 1.15, "r2scan_rvv10_gap_without_spin_orbit_coupling_eV": 0.6, "spin_orbit_coupling_included": true, "bare_ionisation_energy_eV": 3.5, "bare_electron_affinity_eV": 2.35}, "film": {"formula": "Al2TiO5", "space_group": "Cmcm", "lattice_lengths_A": [3.59, 9.327, 9.641], "face": "(010)", "cells_in_the_ending": 1, "outer_planes_before_relaxing": "O₂, Al₂ at 0.9 Å, TiO₂ at 1.3 Å, O₂ at 1.9 Å", "on_the_relaxed_bare_face": "each element's outermost atom lies at a depth of 0.0 Å for O, 1.0 Å for Al and 1.1 Å for Ti", "note": "The lattice lengths are the unstrained crystal's, and the bare levels the strained film's.", "hse06_gap_eV": 4.72, "r2scan_rvv10_gap_without_spin_orbit_coupling_eV": 3.43, "spin_orbit_coupling_included": false, "bare_ionisation_energy_eV": 9.04, "bare_electron_affinity_eV": 4.31}, "fit": "2 cells of Al₂TiO₅(010) on 3 of SrZrN₂(10-14), with [100] along [20-2-1], in 71.5 Å² and 248 atoms; the film is strained by +4.9% and −1.5% in the plane and −0.4% along its normal", "values": {"valence_offset_eV": -2.82, "conduction_offset_eV": 0.75, "work_of_separation_J_per_m2": 1.42, "shortest_distance_across_A": 1.9, "interface_dipole_eV": 2.71, "alignment": "straddling (type I), with the lower conduction edge in SrZrN₂ and the higher valence edge in SrZrN₂"}, "standard_errors": {}, "definitions": {"valence_offset_eV": "The film's valence edge less the substrate's.", "conduction_offset_eV": "The film's conduction edge less the substrate's.", "work_of_separation_J_per_m2": "The energy to part the interface into two relaxed slabs, with the film still strained.", "shortest_distance_across_A": "The shortest distance between an atom of the substrate and one of the film.", "interface_dipole_eV": "How far joining raises the film's levels against the substrate's, from where a common vacuum level puts them."}, "search": ["the learned potential PET-MAD, with D3's dispersion, relaxed 32 placings, and has a work of separation of 1.58 J/m² for this one", "SrZrN₂ ends, before relaxing and in one cell of its face, in SrZrN, N at 0.3 Å, SrZrN at 2.5 Å, N at 2.8 Å", "Al₂TiO₅ ends, before relaxing and in one cell of its face, in O₂, Al₂ at 0.9 Å, TiO₂ at 1.3 Å, O₂ at 1.9 Å"], "other_endings": [], "bonding": "shortest distance across 1.90 Å (Al–N, the film's atom first); contacts within 1.17 times their covalent radii and 0.7 Å of both atoms' shortest: Al–N 4.2 per nm² at 1.90–1.96 Å, O–Zr 4.2 per nm² at 2.36–2.53 Å, O–Sr 11.2 per nm² at 2.46–2.95 Å", "structure": {"cell_A": [[0.0, 7.076, 0.0], [-10.109, 0.0, 0.0], [0.0, 0.0, 56.0]], "symbols": "N Sr Zr N N Sr Zr N N Sr Zr N N Sr Zr N N Sr Zr N N Sr Zr N N Sr Zr N N Sr Zr N N Sr Zr N N Sr Zr N N Sr Zr N N Sr Zr N N Sr Zr N N Sr Zr N N Sr Zr N N Sr Zr N N Sr Zr N N Sr Zr N N Sr Zr N N Sr Zr N N Sr Zr N N Sr Zr N N Sr Zr N N Sr Zr N N Sr Zr N N Sr Zr N N Sr Zr N N Sr Zr N N Sr Zr N N Sr Zr N O O Al Al Ti O O O O O O Ti Al Al O O O O Al Al Ti O O O O O O Ti Al Al O O O O Al Al Ti O O O O O O Ti Al Al O O O O Al Al Ti O O O O O O Ti Al Al O O O O Al Al Ti O O O O O O Ti Al Al O O O O Al Al Ti O O O O O O Ti Al Al O O O O Al Al Ti O O O O O O Ti Al Al O O O O Al Al Ti O O O O O O Ti Al Al O O", "substrate_atoms": 120, "positions_from_the_learned_potential_A": [[-3.38, 1.75, 7.38], [-5.05, 6.74, 7.16], [-5.05, 3.19, 7.59], [-3.38, 4.77, 7.6], [-5.06, 3.31, 9.67], [-3.37, 1.27, 9.83], [-3.37, 4.92, 9.79], [-5.06, 6.38, 9.96], [-3.37, 4.93, 12.09], [-5.05, 2.92, 12.25], [-5.05, 6.46, 12.25], [-3.37, 0.91, 12.41], [-5.05, 6.54, 14.53], [-3.37, 4.52, 14.69], [-3.37, 0.99, 14.69], [-5.05, 2.51, 14.85], [-3.37, 1.07, 16.96], [-5.05, 6.13, 17.12], [-5.05, 2.59, 17.12], [-3.37, 4.11, 17.29], [-5.05, 2.67, 19.4], [-3.37, 0.66, 19.56], [-3.37, 4.2, 19.56], [-5.05, 5.72, 19.72], [-3.37, 4.28, 21.84], [-5.05, 2.26, 22.0], [-5.05, 5.8, 22.0], [-3.37, 0.25, 22.16], [-5.05, 5.88, 24.28], [-3.37, 3.87, 24.44], [-3.37, 0.33, 24.44], [-5.05, 1.85, 24.6], [-3.37, 0.4, 26.69], [-5.06, 5.53, 27.0], [-5.07, 1.89, 26.94], [-3.39, 3.52, 27.09], [-4.98, 2.01, 29.15], [-6.78, 0.04, 29.56], [-6.91, 3.53, 29.22], [-4.86, 5.09, 29.66], [-0.01, 1.75, 7.38], [-1.68, 6.74, 7.16], [-1.68, 3.19, 7.59], [-0.01, 4.77, 7.6], [-1.69, 3.31, 9.67], [-10.11, 1.27, 9.83], [-0.0, 4.92, 9.79], [-1.69, 6.38, 9.96], [-0.0, 4.93, 12.09], [-1.68, 2.92, 12.25], [-1.68, 6.46, 12.25], [-0.0, 0.91, 12.41], [-1.68, 6.54, 14.53], [-0.0, 4.52, 14.69], [-0.0, 0.99, 14.69], [-1.68, 2.51, 14.85], [-0.0, 1.07, 16.96], [-1.68, 6.13, 17.12], [-1.68, 2.59, 17.12], [-0.0, 4.11, 17.29], [-1.68, 2.67, 19.4], [-0.0, 0.66, 19.56], [-0.0, 4.2, 19.56], [-1.68, 5.72, 19.72], [-0.0, 4.28, 21.84], [-1.68, 2.26, 22.0], [-1.68, 5.8, 22.0], [-0.0, 0.25, 22.16], [-1.68, 5.88, 24.28], [-0.0, 3.87, 24.44], [-0.0, 0.33, 24.44], [-1.68, 1.85, 24.6], [-0.01, 0.39, 26.69], [-1.69, 5.53, 26.97], [-1.68, 1.87, 26.91], [-0.08, 3.46, 26.99], [-1.73, 2.02, 29.09], [-3.33, 0.1, 29.8], [-3.39, 3.51, 29.16], [-1.71, 5.03, 29.66], [-6.75, 1.75, 7.38], [-8.42, 6.74, 7.16], [-8.42, 3.19, 7.59], [-6.75, 4.77, 7.6], [-8.43, 3.31, 9.67], [-6.74, 1.27, 9.83], [-6.74, 4.92, 9.79], [-8.43, 6.38, 9.96], [-6.74, 4.93, 12.09], [-8.42, 2.92, 12.25], [-8.42, 6.46, 12.25], [-6.74, 0.91, 12.41], [-8.42, 6.54, 14.53], [-6.74, 4.52, 14.69], [-6.74, 0.99, 14.69], [-8.42, 2.51, 14.85], [-6.74, 1.07, 16.96], [-8.42, 6.13, 17.12], [-8.42, 2.59, 17.12], [-6.74, 4.11, 17.29], [-8.42, 2.67, 19.4], [-6.74, 0.66, 19.56], [-6.74, 4.2, 19.56], [-8.42, 5.72, 19.72], [-6.74, 4.28, 21.84], [-8.42, 2.26, 22.0], [-8.42, 5.8, 22.0], [-6.74, 0.25, 22.16], [-8.42, 5.88, 24.28], [-6.74, 3.87, 24.44], [-6.74, 0.33, 24.44], [-8.42, 1.85, 24.6], [-6.73, 0.4, 26.7], [-8.42, 5.47, 26.75], [-8.4, 1.87, 26.82], [-6.67, 3.45, 27.01], [-8.43, 2.06, 28.87], [-10.04, 0.11, 29.51], [-10.02, 3.51, 29.12], [-8.44, 4.91, 28.99], [-1.81, 1.82, 48.84], [-4.71, 1.82, 48.84], [-6.17, 1.82, 47.82], [-0.36, 1.82, 47.82], [-3.26, 5.36, 47.82], [-10.1, 0.05, 47.63], [-6.53, 0.05, 47.64], [-8.31, 5.36, 47.02], [-3.26, 0.05, 46.87], [-1.36, 1.82, 46.28], [-5.16, 1.82, 46.29], [-8.31, 0.05, 46.25], [-5.14, 0.05, 45.89], [-1.37, 0.05, 45.89], [-9.69, 0.05, 45.04], [-6.93, 0.05, 45.04], [-1.92, 0.05, 44.18], [-4.6, 0.05, 44.18], [-6.3, 0.05, 43.3], [-0.21, 0.05, 43.3], [-3.26, 0.05, 42.95], [-0.05, 5.36, 42.85], [-6.47, 5.36, 42.85], [-8.32, 0.05, 42.37], [-3.26, 5.36, 42.2], [-1.41, 0.05, 41.72], [-5.11, 0.05, 41.72], [-8.31, 5.36, 41.62], [-5.27, 5.36, 41.27], [-1.24, 5.36, 41.26], [-9.66, 5.33, 40.36], [-6.96, 5.39, 40.36], [-1.91, 1.85, 39.57], [-4.61, 1.79, 39.57], [-6.3, 1.82, 38.66], [-0.21, 1.82, 38.66], [-3.26, 5.36, 38.3], [-0.05, 0.05, 38.2], [-6.47, 0.05, 38.2], [-8.32, 5.36, 37.73], [-3.26, 0.05, 37.55], [-1.41, 1.82, 37.08], [-5.11, 1.82, 37.08], [-8.31, 0.05, 36.98], [-5.27, 0.05, 36.62], [-1.24, 0.05, 36.62], [-9.67, 0.13, 35.76], [-6.95, 0.06, 35.73], [-1.86, 7.05, 34.78], [-4.64, 0.07, 34.76], [-6.42, 0.03, 34.05], [-0.07, 0.01, 34.09], [-3.24, 0.01, 33.6], [-10.01, 5.39, 33.74], [-6.42, 5.38, 33.57], [-8.28, 0.12, 33.12], [-3.04, 1.82, 32.89], [-1.58, 0.01, 31.91], [-5.05, 0.11, 31.83], [-8.32, 5.33, 32.47], [-5.23, 5.25, 31.6], [-1.3, 5.28, 31.48], [-9.63, 5.43, 31.26], [-7.01, 5.13, 31.18], [-1.81, 5.36, 48.84], [-4.71, 5.36, 48.84], [-6.17, 5.36, 47.82], [-0.36, 5.36, 47.82], [-3.26, 1.82, 47.82], [-10.1, 3.59, 47.63], [-6.53, 3.59, 47.64], [-8.31, 1.82, 47.02], [-3.26, 3.59, 46.87], [-1.36, 5.36, 46.28], [-5.16, 5.36, 46.29], [-8.31, 3.59, 46.25], [-5.14, 3.59, 45.89], [-1.37, 3.59, 45.89], [-9.69, 3.59, 45.04], [-6.93, 3.59, 45.04], [-1.92, 3.59, 44.18], [-4.6, 3.59, 44.18], [-6.3, 3.59, 43.3], [-0.21, 3.59, 43.3], [-3.26, 3.59, 42.95], [-0.05, 1.82, 42.85], [-6.47, 1.82, 42.85], [-8.32, 3.59, 42.37], [-3.26, 1.82, 42.2], [-1.41, 3.59, 41.72], [-5.11, 3.59, 41.72], [-8.31, 1.82, 41.62], [-5.27, 1.82, 41.27], [-1.24, 1.82, 41.26], [-9.66, 1.79, 40.36], [-6.96, 1.85, 40.36], [-1.91, 5.39, 39.57], [-4.61, 5.33, 39.57], [-6.3, 5.36, 38.66], [-0.21, 5.36, 38.66], [-3.26, 1.82, 38.3], [-0.05, 3.59, 38.2], [-6.47, 3.59, 38.2], [-8.32, 1.82, 37.73], [-3.26, 3.59, 37.55], [-1.41, 5.36, 37.08], [-5.11, 5.36, 37.08], [-8.31, 3.59, 36.98], [-5.27, 3.59, 36.62], [-1.24, 3.59, 36.62], [-9.68, 3.53, 35.73], [-6.94, 3.58, 35.71], [-1.91, 3.65, 34.88], [-4.61, 3.59, 34.86], [-6.3, 3.61, 34.02], [-0.22, 3.65, 34.04], [-3.26, 3.63, 33.63], [-0.16, 1.77, 33.59], [-6.38, 1.79, 33.53], [-8.32, 3.54, 33.23], [-3.43, 5.37, 32.78], [-1.41, 3.68, 32.38], [-5.01, 3.52, 32.28], [-8.41, 1.89, 32.37], [-5.48, 1.84, 31.91], [-1.27, 1.84, 32.11], [-9.8, 1.98, 31.17], [-7.07, 2.02, 31.1]], "relaxed_positions_A": [[-3.38, 1.75, 7.38], [-5.05, 6.74, 7.16], [-5.05, 3.19, 7.59], [-3.38, 4.77, 7.6], [-5.06, 3.31, 9.67], [-3.37, 1.27, 9.83], [-3.37, 4.92, 9.79], [-5.06, 6.38, 9.96], [-3.37, 4.93, 12.09], [-5.05, 2.92, 12.25], [-5.05, 6.46, 12.25], [-3.37, 0.91, 12.41], [-5.05, 6.54, 14.53], [-3.37, 4.52, 14.69], [-3.37, 0.99, 14.69], [-5.05, 2.51, 14.85], [-3.37, 1.07, 16.96], [-5.05, 6.13, 17.12], [-5.05, 2.59, 17.12], [-3.37, 4.11, 17.29], [-5.05, 2.67, 19.4], [-3.37, 0.66, 19.56], [-3.37, 4.2, 19.56], [-5.05, 5.72, 19.72], [-3.37, 4.28, 21.84], [-5.05, 2.26, 22.0], [-5.05, 5.8, 22.0], [-3.37, 0.25, 22.16], [-5.05, 5.88, 24.28], [-3.37, 3.87, 24.44], [-3.37, 0.33, 24.44], [-5.05, 1.85, 24.6], [-3.41, 0.43, 26.69], [-5.06, 5.53, 27.04], [-5.06, 1.9, 26.75], [-3.44, 3.47, 27.14], [-4.86, 2.07, 29.77], [-6.78, 0.06, 29.57], [-6.95, 3.57, 29.26], [-4.87, 5.17, 29.65], [-0.01, 1.75, 7.38], [-1.68, 6.74, 7.16], [-1.68, 3.19, 7.59], [-0.01, 4.77, 7.6], [-1.69, 3.31, 9.67], [-10.11, 1.27, 9.83], [-0.0, 4.92, 9.79], [-1.69, 6.38, 9.96], [0.0, 4.93, 12.09], [-1.68, 2.92, 12.25], [-1.68, 6.46, 12.25], [0.0, 0.91, 12.41], [-1.68, 6.54, 14.53], [0.0, 4.52, 14.69], [0.0, 0.99, 14.69], [-1.68, 2.51, 14.85], [0.0, 1.07, 16.96], [-1.68, 6.13, 17.12], [-1.68, 2.59, 17.12], [0.0, 4.11, 17.29], [-1.68, 2.67, 19.4], [0.0, 0.66, 19.56], [0.0, 4.2, 19.56], [-1.68, 5.72, 19.72], [0.0, 4.28, 21.84], [-1.68, 2.26, 22.0], [-1.68, 5.8, 22.0], [0.0, 0.25, 22.16], [-1.68, 5.88, 24.28], [0.0, 3.87, 24.44], [0.0, 0.33, 24.44], [-1.68, 1.85, 24.6], [-0.01, 0.4, 26.71], [-1.71, 5.54, 26.99], [-1.68, 1.89, 26.92], [-0.09, 3.48, 26.99], [-1.71, 2.02, 29.08], [-3.29, 0.1, 29.85], [-3.38, 3.53, 29.23], [-1.69, 4.99, 29.7], [-6.75, 1.75, 7.38], [-8.42, 6.74, 7.16], [-8.42, 3.19, 7.59], [-6.75, 4.77, 7.6], [-8.43, 3.31, 9.67], [-6.74, 1.27, 9.83], [-6.74, 4.92, 9.79], [-8.43, 6.38, 9.96], [-6.74, 4.93, 12.09], [-8.42, 2.92, 12.25], [-8.42, 6.46, 12.25], [-6.74, 0.91, 12.41], [-8.42, 6.54, 14.53], [-6.74, 4.52, 14.69], [-6.74, 0.99, 14.69], [-8.42, 2.51, 14.85], [-6.74, 1.07, 16.96], [-8.42, 6.13, 17.12], [-8.42, 2.59, 17.12], [-6.74, 4.11, 17.29], [-8.42, 2.67, 19.4], [-6.74, 0.66, 19.56], [-6.74, 4.2, 19.56], [-8.42, 5.72, 19.72], [-6.74, 4.28, 21.84], [-8.42, 2.26, 22.0], [-8.42, 5.8, 22.0], [-6.74, 0.25, 22.16], [-8.42, 5.88, 24.28], [-6.74, 3.87, 24.44], [-6.74, 0.33, 24.44], [-8.42, 1.85, 24.6], [-6.7, 0.43, 26.72], [-8.43, 5.49, 26.78], [-8.39, 1.89, 26.83], [-6.65, 3.43, 27.04], [-8.43, 2.07, 28.87], [-10.04, 0.13, 29.49], [-10.06, 3.5, 29.14], [-8.46, 4.9, 29.01], [-1.72, 1.85, 48.78], [-4.62, 1.85, 48.78], [-6.07, 1.85, 47.76], [-0.27, 1.85, 47.76], [-3.17, 5.39, 47.76], [-10.01, 0.08, 47.57], [-6.44, 0.08, 47.58], [-8.22, 5.39, 46.96], [-3.17, 0.08, 46.81], [-1.26, 1.85, 46.22], [-5.07, 1.85, 46.23], [-8.22, 0.08, 46.2], [-5.05, 0.08, 45.83], [-1.28, 0.08, 45.83], [-9.6, 0.08, 44.98], [-6.84, 0.08, 44.98], [-1.82, 0.08, 44.12], [-4.51, 0.08, 44.12], [-6.21, 0.08, 43.25], [-0.12, 0.08, 43.24], [-3.16, 0.08, 42.89], [0.04, 5.39, 42.79], [-6.37, 5.39, 42.79], [-8.22, 0.08, 42.31], [-3.17, 5.39, 42.14], [-1.32, 0.08, 41.66], [-5.01, 0.08, 41.66], [-8.22, 5.39, 41.56], [-5.18, 5.39, 41.21], [-1.15, 5.39, 41.21], [-9.57, 5.36, 40.3], [-6.87, 5.42, 40.3], [-1.82, 1.88, 39.51], [-4.51, 1.82, 39.51], [-6.21, 1.85, 38.6], [-0.12, 1.85, 38.6], [-3.16, 5.39, 38.24], [0.04, 0.08, 38.15], [-6.37, 0.08, 38.15], [-8.22, 5.39, 37.67], [-3.17, 0.08, 37.49], [-1.32, 1.85, 37.02], [-5.01, 1.85, 37.02], [-8.22, 0.08, 36.92], [-5.18, 0.08, 36.56], [-1.15, 0.08, 36.56], [-9.59, 0.14, 35.72], [-6.87, 0.11, 35.66], [-1.81, 7.1, 34.79], [-4.55, 0.09, 34.76], [-6.28, 0.09, 33.91], [-0.02, 0.05, 34.05], [-3.17, 0.05, 33.57], [-10.05, 5.43, 33.7], [-6.42, 5.38, 33.57], [-8.25, 0.14, 33.12], [-3.01, 1.85, 32.84], [-1.58, 0.05, 31.9], [-5.14, 0.08, 32.02], [-8.31, 5.36, 32.47], [-5.27, 5.27, 31.57], [-1.26, 5.31, 31.52], [-9.6, 5.55, 31.26], [-7.02, 5.07, 31.17], [-1.72, 5.39, 48.78], [-4.62, 5.39, 48.78], [-6.07, 5.39, 47.76], [-0.27, 5.39, 47.76], [-3.17, 1.85, 47.76], [-10.01, 3.62, 47.57], [-6.44, 3.62, 47.58], [-8.22, 1.85, 46.96], [-3.17, 3.62, 46.81], [-1.26, 5.39, 46.22], [-5.07, 5.39, 46.23], [-8.22, 3.62, 46.2], [-5.05, 3.62, 45.83], [-1.28, 3.62, 45.83], [-9.6, 3.62, 44.98], [-6.84, 3.62, 44.98], [-1.82, 3.62, 44.12], [-4.51, 3.62, 44.12], [-6.21, 3.62, 43.25], [-0.12, 3.62, 43.24], [-3.16, 3.62, 42.89], [0.04, 1.85, 42.79], [-6.37, 1.85, 42.79], [-8.22, 3.62, 42.31], [-3.17, 1.85, 42.14], [-1.32, 3.62, 41.66], [-5.01, 3.62, 41.66], [-8.22, 1.85, 41.56], [-5.18, 1.85, 41.21], [-1.15, 1.85, 41.21], [-9.57, 1.82, 40.3], [-6.87, 1.88, 40.3], [-1.82, 5.42, 39.51], [-4.51, 5.36, 39.51], [-6.21, 5.39, 38.6], [-0.12, 5.39, 38.6], [-3.16, 1.85, 38.24], [0.04, 3.62, 38.15], [-6.37, 3.62, 38.15], [-8.22, 1.85, 37.67], [-3.17, 3.62, 37.49], [-1.32, 5.39, 37.02], [-5.01, 5.39, 37.02], [-8.22, 3.62, 36.92], [-5.18, 3.62, 36.56], [-1.15, 3.62, 36.56], [-9.59, 3.57, 35.69], [-6.86, 3.6, 35.66], [-1.84, 3.66, 34.86], [-4.5, 3.62, 34.86], [-6.13, 3.62, 33.97], [-0.15, 3.66, 33.98], [-3.17, 3.66, 33.58], [-0.16, 1.77, 33.58], [-6.35, 1.87, 33.46], [-8.46, 3.58, 33.19], [-3.23, 5.4, 32.77], [-1.34, 3.68, 32.36], [-4.97, 3.6, 32.32], [-8.38, 1.91, 32.37], [-5.39, 1.94, 31.64], [-1.23, 1.86, 32.07], [-9.78, 1.99, 31.14], [-7.12, 2.09, 31.09]], "largest_force_eV_per_A": 0.019}, "run_times": ["structure search with the learned potential PET-MAD and D3 (248 atoms): 828 s on 16 vCPUs (AMD EPYC).", "r²SCAN+rVV10 potentials and edges of a bulk crystal in our DFT code, 2 runs (4 to 16 atoms): 5 to 7 s each on 16 vCPUs (AMD EPYC).", "HSE06 band edges of a bulk crystal in our DFT code, 2 runs (4 to 16 atoms): 11 to 13 s each on 16 vCPUs (AMD EPYC).", "r²SCAN+rVV10 relaxation of a slab in our DFT code, 3 runs (120 to 248 atoms): 64 to 1,072 s each on 16 vCPUs (AMD EPYC, Intel Xeon).", "r²SCAN+rVV10 single point of a slab in our DFT code, 3 runs (120 to 248 atoms): 55 to 337 s each on 16 vCPUs (Intel Xeon)."]}